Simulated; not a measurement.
{"formula": "CsK5At6", "space_group": "C2/m", "property": "Bader charges", "method": {"name": "r²SCAN+rVV10, with Bader's analysis of the density", "program": "our DFT code", "known_error": "In our tests on over 100 crystals, our DFT code's and VASP's mean charges of an element differed by 0.01 e in the median, and by about 0.3 e at most, in perchlorates, where our DFT code's match a calculation with all the electrons."}, "notes": ["A Bader charge is not an oxidation state: in a salt it's usually smaller, and in an alloy it also counts how the atoms share the space.", "Our own script averages the atoms' charges, and gives any maximum of the density on a bond between two like atoms of a non-metal or metalloid to those atoms.", "The values leave out spin–orbit coupling.", "The remaining notes are on the crystal's structure and ground state.", "Nearly all the compounds of At from which the hull is built are copies of like elements' compounds, so a missing competing phase is likelier than usual.", "Spin–orbit coupling, left out unless a result names it, is strong in At. In our r²SCAN tests it raised four astatides' formation energies by 0.2 eV per At atom, lowered KAtF₄'s by as much, and narrowed the astatides' gaps by up to 0.9 eV.", "The gap in r²SCAN+rVV10 is typically 20 to 30% too narrow, by our tests.", "With spin–orbit coupling a gap in r²SCAN+rVV10 is usually too narrow, so it needn't be nearer the real one than the gap without."], "structure": {"cell": {"a": 8.944, "b": 15.477, "c": 8.937, "beta": 109.55}, "sites": [["Cs", "2a", 0, 0, 0], ["K", "2d", 0, 0.5, 0.5], ["K", "4g", 0, 0.3318, 0], ["K", "4h", 0, 0.1615, 0.5], ["At", "4i", 0.2634, 0, 0.7435], ["At", "8j", 0.2387, 0.3258, 0.7404]], "relaxed_in": "r²SCAN+rVV10", "starting_structure": "a guess, made by putting other elements into another crystal's structure, with its cell estimated from like compounds, by learned potentials and a fit to DFT's volumes"}, "values": {"mean_charges_e": {"Cs": 0.78, "K": 0.82, "At": -0.81}, "mean_basin_volumes_Å3": {"Cs": 40.9, "K": 23.9, "At": 69.9}}, "ground_state": {"method": "r²SCAN+rVV10", "program": "our DFT code", "energy_above_hull_meV_per_atom": 14, "magnetic_order": "none"}, "run_times": {"this_property": ["Our DFT code, r²SCAN+rVV10 single point with Bader charges (12 atoms, 80 k-points): 47 s on 16 vCPUs (Intel Xeon)."]}}